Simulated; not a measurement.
{"formula": "Nb6Mo", "space_group": "C2/m", "property": "orbital make-up of the electronic states", "method": {"name": "r²SCAN, with Löwdin's projections of the states", "program": "our DFT code", "known_error": "In our tests on 61 crystals, our DFT code and VASP agreed within 0.05 eV on a centre and 1 point on a share nine times in ten, but another choice of orbitals often changes a share by 10 to 60% of itself, and typically moves a centre by 0.1 eV, or by 0.3 for an early metal's d and 0.7 for a metal's p."}, "notes": ["Our DFT code projects the states on free atoms' orbitals, made orthogonal by Löwdin's method, and our own script averages over energy, so counts and shares are approximate.", "A shell's centre is the mean energy of the middle 80% of its filled states, over all its element's atoms, and its marks are the means around their 10% and 90% points. Its count includes its share of the bonds, so a formally empty shell has one too.", "Energies are from the Fermi level, and states are counted down to −17 eV. A shell may have gaps between its marks, so its centre is a mean and needn't be a level. Weight in a distant band can pull a mark far out, and the centre too.", "Densities of states are of both spins, and are converged to about 5%, except beside narrow peaks and in dips. Those at the Fermi level are averaged over about 0.1 eV, so beside a steep edge they take in its tail.", "The rest of the states lies in shells that aren't named, such as most elements' outer s, or in no orbital, as between the atoms. Most metals' empty p shells aren't projected on, so their neighbours' counts and shares take in part of that weight."], "values": {"filled_shells": {"Nb 4d": {"electrons_per_atom": 4.2, "centre_eV": -1.74, "lower_mark_eV": -3.4, "upper_mark_eV": -0.3}, "Mo 4d": {"electrons_per_atom": 5.3, "centre_eV": -1.92, "lower_mark_eV": -3.5, "upper_mark_eV": -0.5}}, "states_at_the_fermi_level_per_eV_per_atom": 1.18, "mean_states_per_eV_per_atom_in_ranges_from_the_fermi_level": {"−1.5 to 0 eV": 1.37, "−0.3 to 0 eV": 1.41, "0 to 0.3 eV": 0.99, "0 to 1.5 eV": 0.59}, "shares_at_the_fermi_level_percent": {"Nb 4d": 77, "Mo 4d": 9, "the rest": 14}, "states_at_the_fermi_level_per_eV_per_atom_of_its_element": {"Nb 4d": 1.06, "Mo 4d": 0.72}}, "structure": {"cell": {"a": 10.388, "b": 3.268, "c": 7.349, "beta": 98.36}, "sites": [["Nb", "4i", 0.1441, 0, 0.4315], ["Nb", "4i", 0.2927, 0, 0.8609], ["Nb", "4i", 0.4302, 0, 0.2796], ["Mo", "2a", 0, 0, 0]], "relaxed_in": "r²SCAN", "starting_structure": "a guess, made by putting other elements into another crystal's structure, and relaxing or resizing it with learned potentials"}, "ground_state": {"method": "r²SCAN", "program": "our DFT code", "energy_above_hull_meV_per_atom": 5, "magnetic_order": "none"}, "notes_on_the_results": {"notes": ["Within 1.5 eV of the Fermi level the density of states, per eV and atom and averaged over about 0.1 eV, is highest (1.76) at −0.40 eV. It stays above half of that from −1.98 to +0.23 eV. Within 1.5 eV of the Fermi level it is lowest (0.43) at +1.20 eV."]}, "run_times": {"this_property": ["Our DFT code, r²SCAN single point with density of states (7 atoms, 605 k-points, 3,969-point k-mesh for the density of states): 39 s on 16 vCPUs (AMD EPYC)."]}}